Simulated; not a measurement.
{"series": "A film of wurtzite AlN (0001), 8 cation planes thick, at the polar bulk's lattice, between W(110) electrodes, polarised upwards, with one N vacancy", "what_changes": "the defect's depth, from the bottom", "about": "These values are gathered from the members' own records, and the series may have further members that aren't given here. A pair of members is compared in the methods that have both. The methods disagree on it if two put it in opposite orders, each by more than any stated margin, and it's otherwise too close to tell if one is within that margin. Signs are counted likewise. A percentage is null where the mean size is within the margin. Agreement between methods doesn't show that they're right.", "quantities": [{"quantity": "the energy to make the defect, in eV, against half of N₂", "methods_and_checks": ["Each is a shorted, periodic stack at 0 K, relaxed in r²SCAN+rVV10 in VASP from one domain, with interfaces that the learned potential PET-MAD proposed. The other methods are single points on that structure. The electrodes are strained onto the film, by amounts and in cells that can differ between members. An alloy is one ordered arrangement. A stack with an electrode of pure Fe, Co or Ni has collinear spin, and any other has no spin, even if it's magnetic. A defect can trade electrons with the electrodes, and a charged one is then a sheet of charge, which can cost more than a dilute one would. These energies have no measured values to be checked against. Faces of nearly the same energy can have very different barriers, and the search can miss a lower one. Between HfO₂, Hf₀.₅Zr₀.₅O₂ and ZrO₂ on one electrode, beyond the usual shift between those films, 30% of the barriers differed by over 0.25 eV (14% of their mean), and the worst by 2.5 eV, which can reverse the change on switching. So such a difference may come from the face that was found, and not from the film or electrode."], "members": [{"member": "in the outermost layer at the bottom face", "note": "There is one in 42 Å², and the emptied site is -0.5 Å above the bottom cation plane.", "r²SCAN+rVV10": 3.14, "PBEsol": 2.65, "LDA": 3.07, "RPBE": 2.32}, {"member": "in the layer of cation plane 2", "note": "There is one in 42 Å², and the emptied site is 2.0 Å above the bottom cation plane.", "r²SCAN+rVV10": 5.21, "PBEsol": 4.68, "LDA": 5.18, "RPBE": 4.05}, {"member": "in the layer of cation plane 3", "note": "There is one in 42 Å², and the emptied site is 4.4 Å above the bottom cation plane.", "r²SCAN+rVV10": 5.91, "PBEsol": 5.33, "LDA": 5.81, "RPBE": 4.74}, {"member": "in the layer of cation plane 4", "note": "There is one in 42 Å², and the emptied site is 6.9 Å above the bottom cation plane.", "r²SCAN+rVV10": 6.03, "PBEsol": 5.42, "LDA": 5.9, "RPBE": 4.85}, {"member": "in the layer of cation plane 5", "note": "There is one in 42 Å², and the emptied site is 9.3 Å above the bottom cation plane.", "r²SCAN+rVV10": 5.98, "PBEsol": 5.35, "LDA": 5.83, "RPBE": 4.8}, {"member": "in the layer of cation plane 6", "note": "There is one in 42 Å², and the emptied site is 11.8 Å above the bottom cation plane.", "r²SCAN+rVV10": 5.74, "PBEsol": 5.1, "LDA": 5.58, "RPBE": 4.57}, {"member": "in the layer of cation plane 7", "note": "There is one in 42 Å², and the emptied site is 14.3 Å above the bottom cation plane.", "r²SCAN+rVV10": 5.26, "PBEsol": 4.61, "LDA": 5.09, "RPBE": 4.09}, {"member": "in the outermost layer at the top face", "note": "There is one in 42 Å², and the emptied site is 16.8 Å above the bottom cation plane.", "r²SCAN+rVV10": 3.95, "PBEsol": 3.43, "LDA": 3.88, "RPBE": 2.93}], "agreement": {"margin": 0.05, "all methods": {"on_each_member's_sign": {"agree": 8, "disagree": 0}, "on_each_pair's_order": {"agree": 25, "disagree": 0, "too_close_to_tell": 3}}, "PBEsol against r²SCAN+rVV10": {"on_each_member's_sign": {"agree": 8, "disagree": 0}, "on_each_pair's_order": {"agree": 25, "disagree": 0, "too_close_to_tell": 3}, "mean_difference": -0.581, "mean_absolute_difference_as_percent_of_the_mean_size": 11.3, "mean_absolute_difference_in_changes_between_members_as_percent_of_their_mean_size": 6.2}, "LDA against r²SCAN+rVV10": {"on_each_member's_sign": {"agree": 8, "disagree": 0}, "on_each_pair's_order": {"agree": 25, "disagree": 0, "too_close_to_tell": 3}, "mean_difference": -0.11, "mean_absolute_difference_as_percent_of_the_mean_size": 2.1, "mean_absolute_difference_in_changes_between_members_as_percent_of_their_mean_size": 5.2}, "RPBE against r²SCAN+rVV10": {"on_each_member's_sign": {"agree": 8, "disagree": 0}, "on_each_pair's_order": {"agree": 26, "disagree": 0, "too_close_to_tell": 2}, "mean_difference": -1.11, "mean_absolute_difference_as_percent_of_the_mean_size": 21.5, "mean_absolute_difference_in_changes_between_members_as_percent_of_their_mean_size": 10.2}}}]}